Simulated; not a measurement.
{"material": "Fm-3m Mg₂Si(111) on I-42d CaGeN₂(001)", "family": "junctions of semiconductors and insulators", "design": {"substrate": "CaGeN2", "film": "Mg2Si", "fit": 1}, "method": "One abrupt interface between two stoichiometric slabs in vacuum, at 0 K, with the film strained to the substrate. Indices are on the axes of each space group's standard setting. Each crystal was relaxed beforehand in r²SCAN+rVV10 in VASP. The learned potential PET-MAD ranked its faces and endings, and with D3 chose the arrangement, and but for magnetic metals and some other magnets set the film's thinning and inner displacements and each slab's far face, which DFT holds as they are. r²SCAN+rVV10 in our DFT code (PAW, 480 eV, dipole correction) relaxed up to 6 Å on each side of the interface, and the same atoms of each slab alone, for up to three pairs of endings. The values are those of the pair with the highest work of separation less the cost of its two cuts, which is the potential's less what the bare slabs gain in DFT. Band edges are those of the unstrained bulk crystals in HSE06, plus any spin–orbit shift from r²SCAN in VASP, lined up by the atoms' potentials in each slab's middle, and followed to the interface along any field there.", "check_against_measurements": {"summary": "The valence offsets were compared with published measurements on 103 pairs, whatever face was measured, and the conduction offsets on 40, many of them derived from measured gaps. They were 0.91 and 0.93 eV off (root mean square). Half of the valence offsets were within 0.38 eV, but 19 missed by over 1 eV, and the worst by 3.9 eV. Sorted afterwards, those with a face that is said to be made neutral by a partly filled plane, or with a warning of a field, did no better than predicting no change, and those with a gap of over 6 eV were about 1.2 eV off. The work and the dipole are unchecked. About a fifth of the library was added after this comparison: most of its magnets, ordered alloys and semimetals, every crystal of over 24 atoms, and those with Pr, Nd or a noble gas.", "properties": {"valence offset": {"bar": "missed, with a mean error in a change of 0.92 eV, against a bar of 0.35 and 1.76 for predicting no change", "least_change_taken_as_resolved": "0.95 eV"}, "conduction offset": {"bar": "missed, with a mean error in a change of 0.70 eV, against a bar of 0.35 and 1.42 for predicting no change", "least_change_taken_as_resolved": "0.95 eV"}}}, "known_limit": "Our DFT code often warns that a k-mesh, which is shifted off Γ, lacks the crystal's symmetry. For 107 bulk crystals with that warning, the HSE06 gaps were within 0.1 eV of VASP's. Its effect on the slabs is untested.", "warnings": ["Nothing tests how far the two crystals would react in time, or whether this interface could be grown. Other faces, endings or oxygen contents can give very different values."], "caution": "Some of these results are doubtful; see the notes after them.", "substrate": {"formula": "CaGeN2", "space_group": "I-42d", "lattice_lengths_A": [5.435, 5.435, 7.067], "face": "(001)", "cells_in_the_ending": 1, "outer_planes_before_relaxing": "N, CaGe at 0.9 Å, N₂ at 1.8 Å, CaGe at 2.7 Å (the cut goes through a plane of N₂, and leaves it partly filled, with N)", "on_the_relaxed_bare_face": "each element's outermost atom lies at a depth of 0.0 Å for N, 0.4 Å for Ca and 0.7 Å for Ge", "hse06_gap_eV": 4.01, "r2scan_rvv10_gap_without_spin_orbit_coupling_eV": 3.28, "spin_orbit_coupling_included": true, "bare_ionisation_energy_eV": 5.29, "bare_electron_affinity_eV": 1.28}, "film": {"formula": "Mg2Si", "space_group": "Fm-3m", "lattice_lengths_A": [6.322, 6.322, 6.322], "face": "(111)", "cells_in_the_ending": 1, "outer_planes_before_relaxing": "Mg, Si at 0.9 Å, Mg at 1.8 Å", "on_the_relaxed_bare_face": "each element's outermost atom lies at a depth of 0.0 Å for Mg and 0.7 Å for Si", "note": "The lattice lengths are the unstrained crystal's, and the bare levels the strained film's.", "hse06_gap_eV": 0.54, "r2scan_rvv10_gap_without_spin_orbit_coupling_eV": 0.4, "spin_orbit_coupling_included": false, "bare_ionisation_energy_eV": 3.54, "bare_electron_affinity_eV": 3.01}, "fit": "5 cells of Mg₂Si(111) on 3 of CaGeN₂(001), with [1-21] along [1-10], in 88.6 Å² and 237 atoms; the film is strained by +3.2% and −0.7% in the plane and −0.4% along its normal", "values": {"valence_offset_eV": 1.88, "conduction_offset_eV": -1.59, "work_of_separation_J_per_m2": 1.56, "shortest_distance_across_A": 1.85, "interface_dipole_eV": 0.14, "alignment": "straddling (type I), with the lower conduction edge in Mg₂Si and the higher valence edge in Mg₂Si"}, "standard_errors": {}, "definitions": {"valence_offset_eV": "The film's valence edge less the substrate's.", "conduction_offset_eV": "The film's conduction edge less the substrate's.", "work_of_separation_J_per_m2": "The energy to part the interface into two relaxed slabs, with the film still strained.", "shortest_distance_across_A": "The shortest distance between an atom of the substrate and one of the film.", "interface_dipole_eV": "How far joining raises the film's levels against the substrate's, from where a common vacuum level puts them."}, "search": ["the learned potential PET-MAD, with D3's dispersion, relaxed 32 placings, and has a work of separation of 1.71 J/m² for this one", "CaGeN₂ ends, before relaxing and in one cell of its face, in N, CaGe at 0.9 Å, N₂ at 1.8 Å, CaGe at 2.7 Å (the cut goes through a plane of N₂, and leaves it partly filled, with N)", "Mg₂Si ends, before relaxing and in one cell of its face, in Mg, Si at 0.9 Å, Mg at 1.8 Å"], "other_endings": [], "bonding": "shortest distance across 1.85 Å (Si–N, the film's atom first); contacts within 1.17 times their covalent radii and 0.7 Å of both atoms' shortest: Si–N 2.3 per nm² at 1.85–1.87 Å, Mg–N 7.9 per nm² at 2.05–2.30 Å, Si–Ge 1.1 per nm² at 2.59 Å, Mg–Ge 4.5 per nm² at 2.72–2.83 Å, Mg–Ca 1.1 per nm² at 2.81 Å, Si–Ca 2.3 per nm² at 3.05–3.30 Å", "structure": {"cell_A": [[5.435, 5.435, 0.0], [-10.87, 5.435, 0.0], [0.0, 0.0, 57.6]], "symbols": "N Ca Ge N N Ca Ge N N Ca Ge N N Ca Ge N N Ca Ge N N Ca Ge N N Ca Ge N N Ca Ge N N Ca Ge N N Ca Ge N N Ca Ge N N Ca Ge N N Ca Ge N N Ca Ge N N Ca Ge N N Ca Ge N N Ca Ge N N Ca Ge N N Ca Ge N N Ca Ge N N Ca Ge N N Ca Ge N N Ca Ge N N Ca Ge N N Ca Ge N N Ca Ge N N Ca Ge N N Ca Ge N N Ca Ge N N Ca Ge N N Ca Ge N N Ca Ge N N Ca Ge N Mg Si Mg Mg Si Mg Mg Si Mg Mg Si Mg Mg Si Mg Mg Si Mg Mg Si Mg Mg Si Mg Mg Si Mg Mg Si Mg Mg Si Mg Mg Si Mg Mg Si Mg Mg Si Mg Mg Si Mg Mg Si Mg Mg Si Mg Mg Si Mg Mg Si Mg Mg Si Mg Mg Si Mg Mg Si Mg Mg Si Mg Mg Si Mg Mg Si Mg Mg Si Mg Mg Si Mg Mg Si Mg Mg Si Mg Mg Si Mg Mg Si Mg Mg Si Mg Mg Si Mg Mg Si Mg Mg Si Mg", "substrate_atoms": 132, "positions_from_the_learned_potential_A": [[-4.66, 7.4, 7.1], [-2.64, 8.17, 7.48], [0.26, 0.45, 7.77], [-1.35, 6.32, 8.57], [-4.08, 10.02, 8.48], [-5.33, 8.22, 9.42], [-8.14, 5.41, 9.44], [-7.24, 4.01, 10.26], [-3.62, 6.72, 10.4], [5.41, 5.44, 11.22], [-2.71, 8.12, 11.22], [-4.08, 9.07, 12.06], [-1.37, 7.22, 12.14], [-8.15, 5.44, 12.98], [-5.44, 8.15, 12.98], [-4.51, 6.79, 13.86], [-6.36, 4.08, 13.86], [-2.72, 8.15, 14.75], [-10.87, 5.44, 14.75], [-1.36, 6.36, 15.63], [-4.08, 9.94, 15.63], [-5.44, 8.15, 16.52], [-8.15, 5.44, 16.52], [-7.22, 4.08, 17.4], [-3.65, 6.79, 17.4], [-10.87, 5.44, 18.28], [-2.72, 8.15, 18.28], [-4.08, 9.08, 19.17], [-1.36, 7.22, 19.17], [-8.15, 5.44, 20.05], [-5.44, 8.15, 20.05], [-4.51, 6.75, 20.85], [-6.34, 4.01, 21.08], [-2.85, 8.11, 21.91], [-10.84, 5.45, 21.85], [-1.25, 6.33, 22.73], [-4.06, 10.01, 22.77], [-5.56, 8.3, 23.75], [-8.17, 5.57, 23.61], [-7.29, 4.31, 24.7], [-3.53, 7.02, 24.19], [-5.18, 5.48, 25.14], [-2.81, 8.2, 25.52], [-1.29, 7.31, 26.26], [0.78, 1.96, 7.1], [-8.08, 8.17, 7.48], [0.26, 5.88, 7.77], [-6.78, 6.32, 8.57], [1.36, 4.58, 8.48], [0.1, 2.78, 9.42], [2.73, 5.41, 9.44], [3.63, 4.01, 10.26], [-9.06, 6.72, 10.4], [-0.02, 5.44, 11.22], [-8.14, 8.12, 11.22], [1.35, 3.63, 12.06], [-6.8, 7.22, 12.14], [2.72, 5.44, 12.98], [0.0, 2.72, 12.98], [0.93, 1.36, 13.86], [-6.36, 9.51, 13.86], [-8.15, 8.15, 14.75], [0.0, 5.44, 14.75], [-6.79, 6.36, 15.63], [1.36, 4.51, 15.63], [0.0, 2.72, 16.52], [2.72, 5.44, 16.52], [3.65, 4.08, 17.4], [-9.08, 6.79, 17.4], [0.0, 5.44, 18.28], [-8.15, 8.15, 18.28], [1.36, 3.65, 19.17], [-6.79, 7.22, 19.17], [2.72, 5.44, 20.05], [0.0, 2.72, 20.05], [0.92, 1.36, 20.94], [-6.33, 9.52, 20.98], [-8.13, 8.15, 21.63], [0.07, 5.44, 21.79], [-6.82, 6.43, 22.63], [1.49, 4.53, 22.64], [-0.01, 2.87, 23.33], [2.69, 5.54, 23.62], [3.39, 4.49, 24.99], [-9.11, 6.97, 24.55], [-0.21, 0.64, 25.49], [-8.06, 8.21, 25.57], [-6.51, 7.27, 25.72], [0.78, 7.4, 7.1], [-2.64, 2.73, 7.48], [-5.17, 5.88, 7.77], [-1.35, 0.88, 8.57], [-4.08, 4.58, 8.48], [-5.33, 2.78, 9.42], [-2.7, 5.41, 9.44], [-1.8, 4.01, 10.26], [1.81, 6.72, 10.4], [-5.46, 5.44, 11.22], [-2.71, 2.69, 11.22], [-4.08, 3.63, 12.06], [-1.37, 1.78, 12.14], [-2.72, 5.44, 12.98], [0.0, 8.15, 12.98], [0.93, 6.79, 13.86], [-0.93, 4.08, 13.86], [-2.72, 2.72, 14.75], [-5.44, 5.44, 14.75], [-1.36, 0.93, 15.63], [-4.08, 4.51, 15.63], [0.0, 8.15, 16.52], [-2.72, 5.44, 16.52], [-1.79, 4.08, 17.4], [1.79, 6.79, 17.4], [-5.44, 5.44, 18.28], [-2.72, 2.72, 18.28], [-4.08, 3.65, 19.17], [-1.36, 1.79, 19.17], [-2.72, 5.44, 20.05], [0.0, 8.15, 20.05], [0.94, 6.76, 20.84], [-0.9, 4.02, 21.06], [-2.82, 2.68, 21.9], [-5.43, 5.48, 21.83], [-1.27, 0.93, 22.83], [-4.06, 4.58, 22.8], [-5.64, 2.89, 23.43], [-2.62, 5.49, 23.64], [-1.77, 4.12, 24.7], [1.69, 7.04, 24.07], [0.05, 5.74, 25.23], [-3.24, 2.9, 25.34], [-2.1, 1.91, 26.6], [-0.33, 1.6, 50.5], [1.49, 3.41, 49.86], [-1.05, 4.13, 48.87], [1.47, 3.39, 47.1], [-1.07, 4.12, 46.17], [-0.34, 1.59, 45.28], [-1.07, 4.12, 43.46], [-0.34, 1.58, 42.55], [1.48, 3.4, 41.64], [-0.35, 1.58, 39.82], [1.47, 3.4, 38.92], [-1.06, 4.13, 38.01], [1.47, 3.39, 36.18], [-1.07, 4.12, 35.28], [-0.34, 1.59, 34.37], [-1.07, 4.12, 32.55], [-0.32, 1.61, 31.7], [1.46, 3.4, 30.76], [-0.4, 1.55, 29.0], [1.34, 3.31, 27.68], [-1.28, 3.81, 26.99], [-3.59, 4.86, 50.5], [-1.77, 6.67, 49.86], [-4.32, 7.39, 48.87], [-1.79, 6.65, 47.1], [-4.33, 7.38, 46.17], [-3.6, 4.85, 45.28], [-4.33, 7.38, 43.46], [-3.6, 4.85, 42.55], [-1.79, 6.66, 41.64], [-3.61, 4.84, 39.82], [-1.79, 6.66, 38.92], [-4.32, 7.39, 38.01], [-1.79, 6.65, 36.18], [-4.33, 7.38, 35.28], [-3.6, 4.85, 34.37], [-4.33, 7.38, 32.55], [-3.54, 4.86, 31.62], [-1.77, 6.74, 30.64], [-3.61, 4.84, 28.86], [-1.79, 6.48, 27.79], [-5.0, 7.78, 27.05], [0.76, 5.94, 50.5], [-2.86, 2.32, 49.86], [-5.4, 3.04, 48.87], [-2.88, 2.31, 47.1], [-5.41, 3.03, 46.17], [0.75, 5.94, 45.28], [-5.42, 3.03, 43.46], [0.75, 5.93, 42.55], [-2.87, 2.31, 41.64], [0.74, 5.93, 39.82], [-2.88, 2.31, 38.92], [-5.41, 3.04, 38.01], [-2.88, 2.31, 36.18], [-5.41, 3.03, 35.28], [0.75, 5.94, 34.37], [-5.42, 3.03, 32.55], [0.75, 5.93, 31.6], [-2.82, 2.29, 30.8], [0.62, 5.75, 28.87], [-3.03, 2.17, 28.16], [-5.44, 3.06, 27.34], [-6.85, 8.12, 50.5], [-5.04, 9.93, 49.86], [3.29, 5.22, 48.87], [-5.06, 9.91, 47.1], [3.28, 5.21, 46.17], [-6.86, 8.11, 45.28], [3.28, 5.2, 43.46], [-6.86, 8.11, 42.55], [-5.05, 9.92, 41.64], [-6.87, 8.1, 39.82], [-5.05, 9.92, 38.92], [3.29, 5.21, 38.01], [-5.06, 9.92, 36.18], [3.28, 5.21, 35.28], [-6.86, 8.11, 34.37], [3.28, 5.2, 32.55], [-6.9, 8.11, 31.66], [-5.13, 9.93, 30.76], [-7.09, 7.98, 28.95], [-5.25, 10.07, 28.13], [3.09, 5.23, 27.12], [-2.5, 9.2, 50.5], [-6.12, 5.59, 49.86], [-8.66, 6.3, 48.87], [-6.14, 5.57, 47.1], [-8.68, 6.29, 46.17], [-2.51, 9.2, 45.28], [-8.68, 6.29, 43.46], [-2.52, 9.19, 42.55], [-6.13, 5.58, 41.64], [-2.52, 9.19, 39.82], [-6.14, 5.57, 38.92], [-8.67, 6.3, 38.01], [-6.14, 5.57, 36.18], [-8.67, 6.3, 35.28], [-2.51, 9.2, 34.37], [-8.68, 6.29, 32.55], [-2.55, 9.18, 31.68], [-6.12, 5.51, 30.84], [-2.72, 9.27, 28.95], [-6.09, 5.45, 28.28], [-7.84, 5.6, 26.39]], "relaxed_positions_A": [[-4.66, 7.4, 7.1], [-2.64, 8.17, 7.48], [0.26, 0.45, 7.77], [-1.35, 6.32, 8.57], [-4.08, 10.02, 8.48], [-5.33, 8.22, 9.42], [-8.14, 5.41, 9.44], [-7.24, 4.01, 10.26], [-3.62, 6.72, 10.4], [5.41, 5.44, 11.22], [-2.71, 8.12, 11.22], [-4.08, 9.07, 12.06], [-1.37, 7.22, 12.14], [-8.15, 5.44, 12.98], [-5.44, 8.15, 12.98], [-4.51, 6.79, 13.86], [-6.36, 4.08, 13.86], [-2.72, 8.15, 14.75], [-10.87, 5.44, 14.75], [-1.36, 6.36, 15.63], [-4.08, 9.94, 15.63], [-5.44, 8.15, 16.52], [-8.15, 5.44, 16.52], [-7.22, 4.08, 17.4], [-3.65, 6.79, 17.4], [-10.87, 5.44, 18.28], [-2.72, 8.15, 18.28], [-4.08, 9.08, 19.17], [-1.36, 7.22, 19.17], [-8.15, 5.44, 20.05], [-5.44, 8.15, 20.05], [-4.51, 6.74, 20.83], [-6.35, 4.01, 21.05], [-2.86, 8.11, 21.91], [-10.85, 5.45, 21.85], [-1.27, 6.35, 22.67], [-4.06, 10.01, 22.76], [-5.57, 8.3, 23.76], [-8.17, 5.57, 23.61], [-7.32, 4.32, 24.73], [-3.53, 7.02, 24.16], [-5.17, 5.49, 25.15], [-2.81, 8.17, 25.52], [-1.24, 7.33, 26.21], [0.78, 1.96, 7.1], [-8.08, 8.17, 7.48], [0.26, 5.88, 7.77], [-6.78, 6.32, 8.57], [1.36, 4.58, 8.48], [0.1, 2.78, 9.42], [2.73, 5.41, 9.44], [3.63, 4.01, 10.26], [-9.06, 6.72, 10.4], [-0.02, 5.44, 11.22], [-8.14, 8.12, 11.22], [1.35, 3.63, 12.06], [-6.8, 7.22, 12.14], [2.72, 5.44, 12.98], [0.0, 2.72, 12.98], [0.93, 1.36, 13.86], [-6.36, 9.51, 13.86], [-8.15, 8.15, 14.75], [0.0, 5.44, 14.75], [-6.79, 6.36, 15.63], [1.36, 4.51, 15.63], [0.0, 2.72, 16.52], [2.72, 5.44, 16.52], [3.65, 4.08, 17.4], [-9.08, 6.79, 17.4], [0.0, 5.44, 18.28], [-8.15, 8.15, 18.28], [1.36, 3.65, 19.17], [-6.79, 7.22, 19.17], [2.72, 5.44, 20.05], [0.0, 2.72, 20.05], [0.92, 1.36, 20.92], [-6.33, 9.52, 20.97], [-8.13, 8.15, 21.66], [0.07, 5.46, 21.78], [-6.83, 6.43, 22.61], [1.49, 4.54, 22.61], [-0.01, 2.87, 23.29], [2.69, 5.55, 23.62], [3.42, 4.48, 24.97], [-9.11, 7.01, 24.48], [-0.21, 0.69, 25.49], [-8.06, 8.21, 25.55], [-6.51, 7.26, 25.69], [0.78, 7.4, 7.1], [-2.64, 2.73, 7.48], [-5.17, 5.88, 7.77], [-1.35, 0.88, 8.57], [-4.08, 4.58, 8.48], [-5.33, 2.78, 9.42], [-2.7, 5.41, 9.44], [-1.8, 4.01, 10.26], [1.81, 6.72, 10.4], [-5.46, 5.44, 11.22], [-2.71, 2.69, 11.22], [-4.08, 3.63, 12.06], [-1.37, 1.78, 12.14], [-2.72, 5.44, 12.98], [0.0, 8.15, 12.98], [0.93, 6.79, 13.86], [-0.93, 4.08, 13.86], [-2.72, 2.72, 14.75], [-5.44, 5.44, 14.75], [-1.36, 0.93, 15.63], [-4.08, 4.51, 15.63], [0.0, 8.15, 16.52], [-2.72, 5.44, 16.52], [-1.79, 4.08, 17.4], [1.79, 6.79, 17.4], [-5.44, 5.44, 18.28], [-2.72, 2.72, 18.28], [-4.08, 3.65, 19.17], [-1.36, 1.79, 19.17], [-2.72, 5.44, 20.05], [0.0, 8.15, 20.05], [0.95, 6.75, 20.8], [-0.9, 4.02, 21.04], [-2.84, 2.69, 21.93], [-5.43, 5.47, 21.82], [-1.29, 0.94, 22.81], [-4.08, 4.57, 22.8], [-5.67, 2.86, 23.54], [-2.62, 5.49, 23.6], [-1.75, 4.11, 24.61], [1.67, 7.03, 24.07], [0.07, 5.68, 25.26], [-3.2, 2.91, 25.31], [-2.09, 1.91, 26.58], [-0.32, 1.59, 50.57], [1.5, 3.41, 49.92], [-1.04, 4.12, 48.94], [1.48, 3.39, 47.16], [-1.05, 4.12, 46.23], [-0.32, 1.58, 45.35], [-1.06, 4.11, 43.52], [-0.33, 1.58, 42.62], [1.49, 3.4, 41.71], [-0.33, 1.58, 39.89], [1.48, 3.39, 38.98], [-1.05, 4.12, 38.07], [1.48, 3.39, 36.25], [-1.05, 4.12, 35.34], [-0.32, 1.58, 34.44], [-1.06, 4.11, 32.61], [-0.3, 1.6, 31.75], [1.48, 3.39, 30.87], [-0.37, 1.56, 29.04], [1.35, 3.29, 27.62], [-1.27, 3.79, 27.05], [-3.58, 4.85, 50.57], [-1.76, 6.67, 49.92], [-4.3, 7.39, 48.94], [-1.78, 6.65, 47.16], [-4.31, 7.38, 46.23], [-3.58, 4.85, 45.35], [-4.32, 7.37, 43.52], [-3.59, 4.84, 42.62], [-1.77, 6.66, 41.71], [-3.59, 4.84, 39.89], [-1.78, 6.65, 38.98], [-4.31, 7.38, 38.07], [-1.78, 6.65, 36.25], [-4.31, 7.38, 35.34], [-3.58, 4.85, 34.44], [-4.32, 7.37, 32.61], [-3.52, 4.86, 31.66], [-1.75, 6.76, 30.64], [-3.62, 4.86, 28.86], [-1.75, 6.43, 27.74], [-5.02, 7.76, 27.07], [0.77, 5.94, 50.57], [-2.85, 2.32, 49.92], [-5.39, 3.04, 48.94], [-2.87, 2.3, 47.16], [-5.4, 3.03, 46.23], [0.76, 5.93, 45.35], [-5.41, 3.03, 43.52], [0.76, 5.93, 42.62], [-2.86, 2.31, 41.71], [0.75, 5.92, 39.89], [-2.86, 2.3, 38.98], [-5.4, 3.03, 38.07], [-2.87, 2.3, 36.25], [-5.4, 3.03, 35.34], [0.76, 5.93, 34.44], [-5.41, 3.03, 32.61], [0.76, 5.92, 31.65], [-2.8, 2.29, 30.83], [0.65, 5.75, 28.88], [-3.01, 2.18, 28.19], [-5.43, 3.06, 27.35], [-6.84, 8.11, 50.57], [-5.02, 9.93, 49.92], [3.31, 5.21, 48.94], [-5.04, 9.91, 47.16], [3.29, 5.2, 46.23], [-6.85, 8.11, 45.35], [3.29, 5.2, 43.52], [-6.85, 8.1, 42.62], [-5.03, 9.92, 41.71], [-6.85, 8.1, 39.89], [-5.04, 9.91, 38.98], [3.3, 5.21, 38.07], [-5.04, 9.91, 36.25], [3.3, 5.2, 35.34], [-6.85, 8.11, 34.44], [3.29, 5.2, 32.61], [-6.88, 8.1, 31.7], [-5.11, 9.93, 30.8], [-7.09, 7.99, 28.99], [-5.21, 10.08, 28.12], [3.12, 5.23, 27.12], [-2.49, 9.2, 50.57], [-6.11, 5.58, 49.92], [-8.65, 6.3, 48.94], [-6.13, 5.56, 47.16], [-8.66, 6.29, 46.23], [-2.5, 9.19, 45.35], [-8.67, 6.29, 43.52], [-2.5, 9.19, 42.62], [-6.12, 5.57, 41.71], [-2.51, 9.19, 39.89], [-6.13, 5.57, 38.98], [-8.66, 6.29, 38.07], [-6.13, 5.56, 36.25], [-8.66, 6.29, 35.34], [-2.5, 9.19, 34.44], [-8.67, 6.29, 32.61], [-2.54, 9.17, 31.73], [-6.11, 5.5, 30.88], [-2.72, 9.27, 28.98], [-6.11, 5.44, 28.31], [-7.82, 5.62, 26.41]], "largest_force_eV_per_A": 0.017}, "notes_on_the_results": {"warnings": ["CaGeN₂'s bare levels, and so the dipole, are those of its partly filled plane, and may be far from a real surface's. So may the line-up, where the crystals hardly bond.", "The joined cell has rearranged, moving an atom of Mg in Mg₂Si by 1.3 Å, and another search could end elsewhere."]}, "run_times": ["structure search with the learned potential PET-MAD and D3 (237 atoms): 640 s on 16 vCPUs (AMD EPYC).", "r²SCAN+rVV10 potentials and edges of a bulk crystal in our DFT code, 2 runs (3 to 8 atoms): 5 s each on 16 vCPUs (AMD EPYC).", "HSE06 band edges of a bulk crystal in our DFT code, 2 runs (3 to 8 atoms): 7 to 9 s each on 16 vCPUs (AMD EPYC, Intel Xeon).", "r²SCAN+rVV10 relaxation of a slab in our DFT code, 3 runs (105 to 237 atoms): 52 to 987 s each on 16 vCPUs (AMD EPYC).", "r²SCAN+rVV10 single point of a slab in our DFT code, 3 runs (105 to 237 atoms): 81 to 364 s each on 16 vCPUs (AMD EPYC, Intel Xeon)."]}